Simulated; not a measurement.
{"series": "Ordered monolayers: R = biphenyl-4-yl; bare Ag(111); 4.63 molecules per nm²", "what_changes": "the head", "about": "These values are gathered from the members' own records, and the series may have further members that aren't given here. A pair of members is compared in the methods that have both. The methods disagree on it if two put it in opposite orders, each by more than any stated margin, and it's otherwise too close to tell if one is within that margin. Signs are counted likewise. A percentage is null where the mean size is within the margin. Agreement between methods doesn't show that they're right.", "quantities": [{"quantity": "the energy of the equation, per molecule, in eV", "methods_and_checks": ["Plane-wave PAW DFT in VASP 6.6.1, at 0 K with no vibrations. rev-vdW-DF2 relaxed the structures, and r²SCAN+rVV10, optB88-vdW and BEEF-vdW are single points on those. These calculations missed our marks against measured monolayers, as their changes of work function are off by 69 to 87%, mostly too negative, and their energies are unchecked. A second, harder search of 55 random layers found a packing over 0.1 eV lower for 3 of them, by up to 0.3 eV (16%). It moved their changes of work function, which depend strongly on the packing, by about 0.14 eV (12%) on average, and by up to 1.6 eV."], "members": [{"member": "R–COOH → RCOO* + ½ H₂", "rev-vdW-DF2": -1.01, "r²SCAN+rVV10": -1.27, "optB88-vdW": -1.4, "BEEF-vdW": -0.65}, {"member": "R–PO(OH)₂ → RPO₃H* + ½ H₂", "rev-vdW-DF2": -1.74, "r²SCAN+rVV10": -2.07, "optB88-vdW": -2.17, "BEEF-vdW": -1.13}, {"member": "R–SH → RS* + ½ H₂", "rev-vdW-DF2": -1.33, "r²SCAN+rVV10": -1.56, "optB88-vdW": -1.61, "BEEF-vdW": -0.66}], "agreement": {"margin": 0.1, "all methods": {"on_each_member's_sign": {"agree": 3, "disagree": 0}, "on_each_pair's_order": {"agree": 2, "disagree": 0, "too_close_to_tell": 1}}, "r²SCAN+rVV10 against rev-vdW-DF2": {"on_each_member's_sign": {"agree": 3, "disagree": 0}, "on_each_pair's_order": {"agree": 3, "disagree": 0}, "mean_difference": -0.273, "mean_absolute_difference_as_percent_of_the_mean_size": 20.1, "mean_absolute_difference_in_changes_between_members_as_percent_of_their_mean_size": 13.7}, "optB88-vdW against rev-vdW-DF2": {"on_each_member's_sign": {"agree": 3, "disagree": 0}, "on_each_pair's_order": {"agree": 3, "disagree": 0}, "mean_difference": -0.367, "mean_absolute_difference_as_percent_of_the_mean_size": 27.0, "mean_absolute_difference_in_changes_between_members_as_percent_of_their_mean_size": 20.5}, "BEEF-vdW against rev-vdW-DF2": {"on_each_member's_sign": {"agree": 3, "disagree": 0}, "on_each_pair's_order": {"agree": 2, "disagree": 0, "too_close_to_tell": 1}, "mean_difference": 0.547, "mean_absolute_difference_as_percent_of_the_mean_size": 40.2, "mean_absolute_difference_in_changes_between_members_as_percent_of_their_mean_size": 42.5}}}, {"quantity": "the change of work function, in eV", "methods_and_checks": ["Plane-wave PAW DFT in VASP 6.6.1, at 0 K with no vibrations. rev-vdW-DF2 relaxed the structures, and r²SCAN+rVV10, optB88-vdW and BEEF-vdW are single points on those. These calculations missed our marks against measured monolayers, as their changes of work function are off by 69 to 87%, mostly too negative, and their energies are unchecked. A second, harder search of 55 random layers found a packing over 0.1 eV lower for 3 of them, by up to 0.3 eV (16%). It moved their changes of work function, which depend strongly on the packing, by about 0.14 eV (12%) on average, and by up to 1.6 eV."], "members": [{"member": "R–COOH → RCOO* + ½ H₂", "rev-vdW-DF2": -0.87, "r²SCAN+rVV10": -0.81, "optB88-vdW": -0.81, "BEEF-vdW": -0.65}, {"member": "R–PO(OH)₂ → RPO₃H* + ½ H₂", "rev-vdW-DF2": -0.94, "r²SCAN+rVV10": -0.85, "optB88-vdW": -0.91, "BEEF-vdW": -0.69}, {"member": "R–SH → RS* + ½ H₂", "rev-vdW-DF2": -0.71, "r²SCAN+rVV10": -0.61, "optB88-vdW": -0.66, "BEEF-vdW": -0.47}], "agreement": {"margin": 0.3, "all methods": {"on_each_member's_sign": {"agree": 3, "disagree": 0}, "on_each_pair's_order": {"agree": 0, "disagree": 0, "too_close_to_tell": 3}}, "r²SCAN+rVV10 against rev-vdW-DF2": {"on_each_member's_sign": {"agree": 3, "disagree": 0}, "on_each_pair's_order": {"agree": 0, "disagree": 0, "too_close_to_tell": 3}, "mean_difference": 0.0833, "mean_absolute_difference_as_percent_of_the_mean_size": 9.9, "mean_absolute_difference_in_changes_between_members_as_percent_of_their_mean_size": null}, "optB88-vdW against rev-vdW-DF2": {"on_each_member's_sign": {"agree": 3, "disagree": 0}, "on_each_pair's_order": {"agree": 0, "disagree": 0, "too_close_to_tell": 3}, "mean_difference": 0.0467, "mean_absolute_difference_as_percent_of_the_mean_size": 5.6, "mean_absolute_difference_in_changes_between_members_as_percent_of_their_mean_size": null}, "BEEF-vdW against rev-vdW-DF2": {"on_each_member's_sign": {"agree": 3, "disagree": 0}, "on_each_pair's_order": {"agree": 0, "disagree": 0, "too_close_to_tell": 3}, "mean_difference": 0.237, "mean_absolute_difference_as_percent_of_the_mean_size": 28.2, "mean_absolute_difference_in_changes_between_members_as_percent_of_their_mean_size": null}}}]}